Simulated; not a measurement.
{"property": "local vibrational modes of a defect", "host": "diamond", "formula": "C", "defect": "Al on a site of C paired with B on a site of C", "symbol": "Al_C–B_C", "charge": "0", "space_group_of_the_host": "Fd-3m", "series": ["Local modes of B on a site of C paired with another defect, in diamond", "Local modes of Al_C–B_C in diamond, by charge", "Local modes of Al_C–B_C(0) across hosts"], "method": "Every value is calculated by DFT, and not measured, in the plane-wave PAW program VASP 6.6.1, and is in the meta-GGA r²SCAN unless it's under another method's name. The cell has 96 sites, on the lattice of r²SCAN in our DFT code, with one mean-value k-point, a cutoff of 500 eV and the PAW files Al, B_GW and C_GW_new. Each run began with a rough one in PBEsol. The form and spin that it starts from were the lowest at this charge in HSE06, in a search of many sites, shapes and spins in our DFT code, on an earlier build, in which this charge is stable for some Fermi levels. That leaves out states whose carrier spreads into the host's bands. Such a search misses a lower form in about 4% of cases. r²SCAN relaxed that start, and moved the light atom (B#1) by ±0.02 Å along three axes. The other force constants began as the perfect supercell's in r²SCAN, with guessed springs for new bonds. Those that a local mode needs were then calculated, by further moves along it, until at least 95% of it lay along calculated moves. That analysis is by our own code. To compare methods, the screened hybrid HSE06 and the GGAs PBEsol and RPBE were each set to relax the defect in that cell, and to move it there along the highest of those modes, up to three (only the highest of a degenerate set), allowing for a small change in their shape. As a check, r²SCAN did the same in a larger cell, of 216 sites. All keep that one lattice. Each method's own would change its values. There is no dispersion term, spin–orbit coupling, temperature or zero-point expansion of the lattice.", "lab_check": "For modes of heavier atoms, r²SCAN passed a check against 45 measured lines in semiconductors, with none in an oxide. It found no mode for one. Its harmonic values of the rest were 2.0% off on average and 9% at worst, and its changes between defects in one host were 8% off, with the right sign in 269 of the 270 that were over 3%. HSE06 was about 2% off, and PBEsol and RPBE 3 to 4% too low. Over both H and heavier atoms, 45 isotope shifts were 4.6% off. Most of the measured lines were read in abstracts, reviews and tables, and no mode in a gap of the host's bands was among them.", "known_error": "In 95 defects in oxides, nitrides and other crystals with wide gaps, a cell of about twice this size changed local modes by 0.5% on average and 2.6% at most, but for one that relaxed otherwise. A 2×2×2 k-mesh changed those of about 120 defects by 0.2% on average and 3% at most. Harder PAW files at 950 eV changed 115 defects' modes by 0.5% on average and 7% at most. Moving every atom changed three defects' by at most 0.2%. A mode near a band's edge can count as local in one cell and not in another, and one can be missed if it's weakly localised, above all in a gap, or if it lies mostly on a displaced neighbour. Under 1,000 cm⁻¹ HSE06's values, which come from its forces, are now and then rough. ", "definitions": "A local mode here lies outside the perfect crystal's phonon bands (over 1% above their top, or in a gap and 2.5% clear of them), and has at least 30% of its kinetic energy on the light atoms and their neighbours. The defect's other atoms may have modes of their own, which are given apart, and only where they were calculated and lie over 2% above the bands. The point group is that of the atoms within about 3 Å of the defect, to 0.05 Å. Modes that it makes degenerate are given as one, at their mean, since the cell's shape and its k-points can split them, and can lower the point group too. Wavenumbers are harmonic unless they're called anharmonic, and are for each element's commonest isotope. Whether a mode shows in infrared absorption or Raman scattering isn't calculated. A light atom's force constants and own wavenumbers are with every other atom held, along its three principal axes, and aren't lines of a spectrum. Its quartiles are those of the wavenumbers among which its kinetic energy along that axis is shared once all atoms move. Inside the host's bands these are rough, since they rest mostly on the perfect crystal's force constants, and are no sharp lines. A small v is a vacancy.", "notes": ["r²SCAN in the larger cell has no value for a mode that may mix strongly with others in that method, or that it found unstable."], "structure_in_r²SCAN": {"shape": "One Al lies on a 4-fold site of C, with 3 C at 1.78 to 1.79 Å and 1 B at 1.92 Å. One B lies 0.50 Å from a 4-fold site of C, with 3 C at 1.52 Å and 1 Al at 1.92 Å. Those two atoms are 1.92 Å apart.", "point_group": "C3v", "atoms_Å": {"B#1": "0.000 0.000 0.000", "C#2": "1.238 0.619 -0.620", "C#3": "-0.605 0.612 1.250", "C#4": "-0.616 -1.247 -0.617", "Al#5": "1.106 -1.112 1.116"}, "largest_force_left_eV/Å": 0.007}, "electrons_in_r²SCAN": {"net_spin_μB": 0, "least_gap_within_one_spin_at_the_k_point_eV": 1.64, "energies_of_other_net_spins_above_it_unrelaxed_eV": {"2 μB": 1.54}}, "top_of_the_host's_phonon_bands_in_r²SCAN": "1349 cm⁻¹, from the force constants of a perfect cell of 216 sites.", "local_modes": [{"r²SCAN_wavenumber_cm⁻¹": 1376, "degeneracy": 2, "split_in_this_cell_into_cm⁻¹": [1379, 1373], "lies": "2% above the host's phonon bands", "shares_of_its_kinetic_energy": {"B#1": 0.27, "C#2": 0.14, "C#3": 0.14, "C#4": 0.14}, "isotopes_in_r²SCAN": [{"change": "¹⁰B in place of ¹¹B at B#1", "wavenumber_cm⁻¹": 1397, "shift_cm⁻¹": 21.0}], "by_method_cm⁻¹": {"r²SCAN": 1379, "HSE06": 1395, "PBEsol": 1360, "RPBE": 1369}, "methods'_range_as_%_of_their_mean": 2.5}], "light_atoms_in_r²SCAN": [{"atom": "B#1", "neighbours_Å": {"C#2": 1.517, "C#3": 1.518, "C#4": 1.522, "Al#5": 1.925}, "principal_axes": [{"axis": "0.75 0.28 -0.60", "force_constant_eV/Å²": 42.7, "own_wavenumber_cm⁻¹": 1026, "quartiles_cm⁻¹": [670, 1000, 1380]}, {"axis": "-0.18 -0.78 -0.60", "force_constant_eV/Å²": 41.9, "own_wavenumber_cm⁻¹": 1018, "quartiles_cm⁻¹": [580, 990, 1370]}, {"axis": "0.63 -0.56 0.53", "force_constant_eV/Å²": 30.5, "own_wavenumber_cm⁻¹": 868, "quartiles_cm⁻¹": [850, 940, 950]}]}], "bonds_by_method_Å": {"mean from B#1 to C#2, C#3 and C#4": {"r²SCAN": 1.519, "HSE06": 1.522, "PBEsol": 1.523, "RPBE": 1.522, "r²SCAN in the larger cell": 1.521}}, "host_crystal": {"primitive_cell_Å": ["0.0000 1.7799 -1.7799", "-1.7799 -1.7799 0.0000", "0.0000 1.7799 1.7799"], "supercell_matrices": {"96 sites": [[2, 4, 4], [0, 4, 1], [-2, 0, 3]]}}, "run_times": ["r²SCAN relaxation, force constants and local modes, in VASP, in the small cell (96 atoms): 1,125 s on 16 vCPUs (Intel Xeon).", "HSE06 relaxation and displacements, in VASP, in the small cell (96 atoms): 523 s on 16 vCPUs (Intel Xeon).", "PBEsol relaxation and displacements, in VASP, in the small cell (96 atoms): 187 s on 16 vCPUs (AMD EPYC).", "RPBE relaxation and displacements, in VASP, in the small cell (96 atoms): 218 s on 16 vCPUs (AMD EPYC).", "r²SCAN relaxation and displacements, in VASP, in the main cell (216 atoms): 1,021 s on 16 vCPUs (AMD EPYC).", "r²SCAN single point at another spin, in VASP, in the small cell (96 atoms): 155 s on 16 vCPUs (AMD EPYC)."]}